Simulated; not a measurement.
{"formula": "Rb2Hg2Bi", "space_group": "Immm", "property": "Bader charges", "method": {"name": "r²SCAN+rVV10, with Bader's analysis of the density", "program": "our DFT code", "known_error": "In our tests on over 100 crystals, our DFT code's and VASP's mean charges of an element differed by 0.01 e in the median, and by about 0.3 e at most, in perchlorates, where our DFT code's match a calculation with all the electrons."}, "notes": ["A Bader charge is not an oxidation state: in a salt it's usually smaller, and in an alloy it also counts how the atoms share the space.", "Our own script averages the atoms' charges, and gives any maximum of the density on a bond between two like atoms of a non-metal or metalloid to those atoms.", "Electrons between the atoms, as in an electride, count as an atom's unless the density has a maximum there.", "The values leave out spin–orbit coupling."], "structure": {"cell": {"a": 5.185, "b": 6.821, "c": 10.257}, "sites": [["Rb", "4i", 0, 0, 0.3003], ["Hg", "4g", 0, 0.271, 0], ["Bi", "2b", 0, 0.5, 0.5]], "relaxed_in": "r²SCAN+rVV10", "starting_structure": "a guess, made by putting other elements into another crystal's structure, and relaxing or resizing it with learned potentials"}, "values": {"mean_charges_e": {"Rb": 0.73, "Hg": -0.38, "Bi": -0.71}, "mean_basin_volumes_Å3": {"Rb": 29.4, "Hg": 36.5, "Bi": 49.8}}, "ground_state": {"method": "r²SCAN+rVV10", "program": "our DFT code", "energy_above_hull_meV_per_atom": 3, "magnetic_order": "none"}, "notes_on_the_results": {"notes": ["The remaining notes are on the crystal's structure and ground state.", "Spin–orbit coupling takes the ground state's density of states at the Fermi level from 0.30 to 0.40 per eV per atom."]}, "run_times": {"this_property": ["Our DFT code, r²SCAN+rVV10 single point with Bader charges (5 atoms, 576 k-points): 39 s on 4 vCPUs (Intel Xeon)."]}}